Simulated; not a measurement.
{"material": "P2₁/c XeF₄(100) on Cm ScAl₃N₄(010) [wurtzite (11-20)]", "family": "junctions of semiconductors and insulators", "design": {"substrate": "ScAl3N4", "film": "XeF4", "fit": 1}, "method": "Our DFT code. r²SCAN+rVV10 with PAW at 480 eV and a dipole correction, on two stoichiometric slabs that meet at one interface, in vacuum. A metal's slab is about 12 Å thick, and another's about 18 to 22 Å, or less in the densest crystals. The learned potential PET-MAD, with D3, thins the strained film, relaxes each slab's far face, and searches the placings of a few stored endings. It moves a magnetic metal, and some other magnets, only as a whole, and those thin as a usual metal does. For up to three pairs of endings, DFT then relaxes up to 6 Å on each side of the interface, with the rest of the film rigid, and the same atoms of each slab alone. The values are those of the pair with the highest work of separation less the cost of its two cuts, which is the potential's less what the bare slabs gain in DFT. Band edges are the unstrained bulk crystals' in HSE06, plus spin–orbit shifts from r²SCAN in VASP where an element is as heavy as Cu (in a magnet, only with Se, Br, Te or I). They are lined up by the atoms' potentials in each slab's middle, and followed to the interface along any field there. Where a metal's carriers enter r²SCAN's own bands, they are read just behind the relaxed atoms. The crystals were relaxed once beforehand in VASP's r²SCAN+rVV10, and PET-MAD ranked their faces.", "check_against_measurements": {"summary": "The valence offsets were compared with published measurements on 103 pairs, whatever face was measured, and the conduction offsets on 40, many of them derived from measured gaps. They were 0.91 and 0.93 eV off (root mean square). Half of the valence offsets were within 0.38 eV, but 19 missed by over 1 eV, and the worst by 3.9 eV. Sorted afterwards, those with a face that is said to be made neutral by a partly filled plane, or with a warning of a field, did no better than predicting no change, and those with a gap of over 6 eV were about 1.2 eV off. The work and the dipole are unchecked. About a fifth of the library was added after this comparison: most of its magnets, ordered alloys and semimetals, every crystal of over 24 atoms, and those with Pr, Nd or a noble gas.", "properties": {"valence offset": {"bar": "missed, with a mean error in a change of 0.92 eV, against a bar of 0.35 and 1.76 for predicting no change", "least_change_taken_as_resolved": "0.95 eV"}, "conduction offset": {"bar": "missed, with a mean error in a change of 0.70 eV, against a bar of 0.35 and 1.42 for predicting no change", "least_change_taken_as_resolved": "0.95 eV"}}}, "known_limit": "Our DFT code often warns that a k-mesh, which is shifted off Γ, lacks the crystal's symmetry. For 107 bulk crystals with that warning, the HSE06 gaps were within 0.1 eV of VASP's. Its effect on the slabs is untested.", "no_result": "In the learned potential PET-MAD the two crystals' atoms mix at once, so the search found no abrupt interface.", "run_times": ["HSE06 band edges of a bulk crystal in our DFT code, 2 runs (8 to 10 atoms): 8 to 10 s each on 16 vCPUs (AMD EPYC).", "r²SCAN+rVV10 potentials and edges of a bulk crystal in our DFT code, 2 runs (8 to 10 atoms): 4 to 11 s each on 16 vCPUs (AMD EPYC)."]}